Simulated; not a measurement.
{"formula": "Y4Ge7", "space_group": "C222_1", "property": "plasma frequency and Fermi velocity", "method": {"name": "r²SCAN", "program": "The DFT code and BoltzTraP2 26.3.1", "known_error": "In our tests on 28 metals, its plasma frequencies missed the measured ones by 13% in the median and were mostly too high, most of all in the magnets Fe and FeSn, at 1.7 and 2.6 times the measured."}, "notes": ["BoltzTraP2 interpolated the bands from 1454 irreducible k-points. The sums over the Fermi surface are at 300 K, without spin–orbit coupling. The plasma frequency is Drude's, unscreened. All electrons are taken to have one mean free path λ, which isn't calculated. Correlations that make electrons heavier are left out."], "values": {"plasma_frequency_eV": 2.47, "rms_fermi_velocity_1e5_m_per_s": 4.15, "resistivity_times_mean_free_path_1e-16_ohm_m2": 36.3, "lowest_plasma_frequency_eV": 2.36, "highest_plasma_frequency_eV": 2.62, "resistivity_times_mean_free_path_along_best_axis_1e-16_ohm_m2": 32.8, "resistivity_times_mean_free_path_along_worst_axis_1e-16_ohm_m2": 39.9}, "structure": {"cell": {"a": 5.874, "b": 13.604, "c": 11.762}, "sites": [["Y", "4a", 0.0105, 0, 0], ["Y", "4b", 0, 0.5047, 0.25], ["Y", "8c", 0.24, 0.2451, 0.3808], ["Ge", "4b", 0, 0.0585, 0.25], ["Ge", "8c", 0.017, 0.4105, 0.0109], ["Ge", "8c", 0.1681, 0.1457, 0.6666], ["Ge", "8c", 0.2426, 0.1729, 0.1292]], "relaxed_in": "r²SCAN", "starting_structure": "a guess, made by putting other elements into another crystal's structure, and relaxing or resizing it with learned potentials"}, "ground_state": {"method": "r²SCAN", "program": "dft", "energy_above_hull_meV_per_atom": 15, "magnetic_order": "none"}, "notes_on_the_results": {"notes": ["The plasma frequency is 2.62 eV along a, 2.43 along b and 2.36 along c, with a root mean square of 2.47. On their own k-mesh, these sums have 0.29 states per eV and atom at the Fermi level.", "The resistivity times λ is 32.8 × 10⁻¹⁶ Ω m² along a, 36.7 along b and 39.9 along c, with a harmonic mean of 36.3."]}, "run_times": {"this_property": ["r²SCAN single point with band energies, 10 runs (22 atoms, 120 k-points): from 22 s (bands at 40 k-points) to 3.3 min (bands at 727 k-points) on 16 vCPUs (AMD EPYC), summing to 19 min.", "BoltzTraP2, band interpolation and Boltzmann transport, 5 runs (22 atoms): from 2 s (6 bands, 40 irreducible k-points) to 14 s (7 bands, 1,454 irreducible k-points) on 4 vCPUs (AMD EPYC), summing to 28 s.", "Together these used 5.2 vCPU-hours."]}}